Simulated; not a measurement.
{"property": "nucleation of a metal on a surface: a small cluster, flat against heaped", "metal": "Zn", "atoms": 5, "substrate": "bare α-Al₂O₃(0001)", "series": ["Zn clusters on bare α-Al₂O₃(0001), by the number of atoms", "Clusters of 5 atoms on bare α-Al₂O₃(0001), by the metal", "Clusters of 5 Zn atoms, by the substrate"], "slab": "The slab was cut from the bulk crystal, with 4 Al–O₃–Al layers, of which the lowest is held. Its back is bare and relaxed. Its cell has 140 atoms.", "method": "Plane-wave PAW DFT, with a dipole correction, a 2×2 k-mesh and 0.03 eV of Gaussian smearing, from which the energies are extrapolated to none. r²SCAN+rVV10 (cutoff 570 eV) chose the structures. PBEsol (510 eV) and rev-vdW-DF2 (510 eV) relaxed those again wherever they give a value, with no wider search. All are on r²SCAN+rVV10's lattice. In the DFT code each final energy had a search for lower electronic states with collinear spins, which doesn't try every magnetic order. There is no spin–orbit, zero-point or thermal term, and no vibrations were calculated. The free atom is in each method's lowest state, which needn't be the real atom's.", "search": "The learned potentials PET-MAD-S v1.6.0 and PET-OMat-S v1.0.0 (with D3) and a third one relaxed 470 random, grown and altered starts, and any that split or came within 4.3 Å of its periodic image was dropped. r²SCAN+rVV10 at 450 eV on a 1×1 k-mesh shifted off Γ began to relax 23 of their low structures, and went on with 5, of which 3 had the full settings. A potential also chose some of the relaxations' steps, but every structure here ends on DFT's own forces (at most 0.06 eV/Å, or 0.08 in the other relaxed methods).", "definitions": "A cluster is heaped if an atom sits on top of others, or stands over 1.2 Å above one and clearly further from the slab, so an upright one counts. Any other is called flat, and can be tilted, puckered or even three-dimensional. Either may be a saddle. One under which a bond of the slab has parted counts apart, as reacted. Reactions, alloying and defects weren't searched for. But for their difference, the energies are of the lower of flat and heaped, and a positive binding is a gain.", "known_errors": "This method missed our own marks against measurements. In r²SCAN+rVV10, dimers' binding on metals had a median error of 47% (0.09 eV; always guessing the measured median gives 34%), too strong in 6 of 14, with the right sign in 10 of 11 changes over 0.1 eV. Lone atoms' binding, nearly all on metals, had a median error of 26% (0.53 eV; always guessing the measured median gives 15%), too strong in 21 of 26, with the right sign in 48 of 62 changes over 0.1 eV. Whether the flat cluster of six is the lower gave the observed wetting in 50 of 59 pairs, and wrongly said 'wets' in 9 and 'does not wet' in 0, while guessing that metals alone are wetted gets 50. No nitride, silica or passivated face was among these. A search of twice the effort from another seed, on 25 random pairs of this sort, ended over 0.1 eV lower for 8 of 129 structures and as much higher for 1 (by at most 1.2 eV, or 11% of that one's binding against free atoms). It found 6 forms that the first hadn't, and missed 3. With a denser mesh (and a metal one layer thicker) or a wider sheet, the binding per atom of 12 clusters of four against free atoms moved by at most 0.09 eV (2%). Heaped less flat moved by at most 0.11 eV (10% of its mean size), but for one case whose new search missed the lowest heap, by 2.0 eV.", "doubts": ["Some of these results are doubtful; see the notes after them."], "note": "Its flat form's atoms differ in height by 1.4 Å, so that form isn't a level layer.", "energies_eV": {"heaped less flat, for the whole cluster (positive if flat is lower)": {"r²SCAN+rVV10": 0.06, "PBEsol": 0.11, "rev-vdW-DF2": -0.13}, "binding per atom, against lone adatoms": {"r²SCAN+rVV10": 0.6, "PBEsol": 0.56, "rev-vdW-DF2": 0.25}, "binding of the last atom, against a lone adatom": {"r²SCAN+rVV10": 1.11, "PBEsol": 0.98, "rev-vdW-DF2": 0.52}, "energy per atom over the bulk metal": {"r²SCAN+rVV10": 0.7, "PBEsol": 0.73, "rev-vdW-DF2": 0.54}, "binding per atom, against free atoms": {"r²SCAN+rVV10": 0.98, "PBEsol": 0.85, "rev-vdW-DF2": 0.56}, "binding against two clusters, of 3 and 2 atoms": {"r²SCAN+rVV10": 1.38, "PBEsol": 1.39, "rev-vdW-DF2": 0.87}}, "agreement_on_the_sign": {"heaped less flat, for the whole cluster (positive if flat is lower)": "the methods disagree", "binding per atom, against lone adatoms": "all 3 methods agree"}, "structures_in_r²SCAN+rVV10": {"surface_cell_ang": [[12.58, 0.0], [-6.29, 10.89]], "flat": {"shape": "three-dimensional", "raised_atoms": 0, "distances_between_neighbours_ang": [2.48, 2.48, 2.6, 2.61, 2.66, 2.67, 2.77], "each_atom's_nearest_in_the_slab_ang": ["O 2.10, O 2.13, O 2.17", "Al 2.69, O 3.07", "Al 2.50", "Al 2.51", "O 2.09, O 2.17, O 2.18"], "heights_over_the_clean_slab's_highest_atom_but_H_ang": [1.37, 2.72, 2.7, 2.71, 1.39], "largest_move_of_a_slab_atom_but_H_ang": 0.56, "bader_charge_e": 0.24, "atoms'_Hirshfeld_moments_muB": [0.0, 0.0, 0.0, 0.0, 0.0], "moment_of_the_cell_muB": 0.0, "highest_filled_and_lowest_empty_level_on_the_mesh_from_the_vacuum_eV": [-4.48, -3.45], "binding_within_the_cluster_lifted_off_and_frozen_eV": 0.96, "binding_of_that_frozen_cluster_to_the_slab_eV": 3.96, "distance_to_its_periodic_image_ang": 8.4, "atoms_from_its_middle_ang": ["Zn -1.16 -2.11 -0.81", "Zn 0.55 -0.59 0.54", "Zn 0.19 1.86 0.52", "Zn -1.86 0.00 0.53", "Zn 2.28 0.84 -0.79"], "nearest_slab_atoms_ang": ["O 3.66 0.45 -2.31", "O 0.12 -2.65 -2.38", "O -2.39 -3.06 -2.27", "O 2.00 2.38 -2.28", "O -1.55 -0.66 -2.38", "O 1.13 -0.03 -2.42", "Al 0.45 3.05 -1.66", "Al -3.09 -0.03 -1.66", "Al 1.41 -1.63 -1.78", "Al -1.29 -2.09 -3.61", "Al 2.25 0.95 -3.60", "O -0.75 1.99 -2.37"]}, "heaped": {"shape": "three-dimensional", "raised_atoms": 1, "distances_between_neighbours_ang": [2.47, 2.49, 2.49, 2.5, 2.69, 2.7, 2.78], "each_atom's_nearest_in_the_slab_ang": ["O 2.07, O 2.20", "O 3.34", "Al 2.48", "Al 2.51", "O 2.10, O 2.22"], "heights_over_the_clean_slab's_highest_atom_but_H_ang": [1.51, 3.04, 2.75, 2.74, 1.53], "largest_move_of_a_slab_atom_but_H_ang": 0.74, "bader_charge_e": 0.24, "atoms'_Hirshfeld_moments_muB": [0.0, 0.0, 0.0, 0.0, 0.0], "moment_of_the_cell_muB": 0.0, "highest_filled_and_lowest_empty_level_on_the_mesh_from_the_vacuum_eV": [-4.36, -2.7], "binding_within_the_cluster_lifted_off_and_frozen_eV": 0.97, "binding_of_that_frozen_cluster_to_the_slab_eV": 3.89, "distance_to_its_periodic_image_ang": 8.6, "atoms_from_its_middle_ang": ["Zn -1.33 1.70 -0.80", "Zn -0.69 -0.15 0.73", "Zn 1.60 -1.03 0.43", "Zn 1.06 1.61 0.43", "Zn -0.64 -2.13 -0.79"], "nearest_slab_atoms_ang": ["O -2.48 1.29 -2.48", "O -0.70 -0.93 -2.52", "O 0.07 1.71 -2.50", "O -1.59 -3.35 -2.38", "O 0.97 -2.91 -2.47", "Al 2.29 -1.90 -1.79", "Al 1.39 2.73 -1.79", "O -1.57 3.69 -2.41", "Al -0.36 -2.41 -3.68", "Al -1.31 2.27 -3.67", "O 1.99 -0.31 -2.50", "Al -2.27 -0.37 -3.06", "Al -1.34 -5.04 -2.34"]}}, "lone_adatom": {"binding_against_the_free_atom_eV": {"r²SCAN+rVV10": 0.38, "PBEsol": 0.29, "rev-vdW-DF2": 0.31}, "in_r²SCAN+rVV10": {"each_atom's_nearest_in_the_slab_ang": ["Al 2.66, O 2.73, O 2.78"], "heights_over_the_clean_slab's_highest_atom_but_H_ang": [2.24], "largest_move_of_a_slab_atom_but_H_ang": 0.23, "bader_charge_e": 0.04, "atoms'_Hirshfeld_moments_muB": [0.0], "moment_of_the_cell_muB": 0.0, "highest_filled_and_lowest_empty_level_on_the_mesh_from_the_vacuum_eV": [-5.87, -2.45]}}, "free_atom's_unpaired_electrons": {"r²SCAN+rVV10": 0.0, "PBEsol": 0.0, "rev-vdW-DF2": 0.0, "HSE06+D3(BJ)": 0.0}, "bulk_metal_cohesive_energy_eV": {"r²SCAN+rVV10": 1.69, "PBEsol": 1.58, "rev-vdW-DF2": 1.1}, "clean_slab_in_r²SCAN+rVV10": {"band_edges_from_the_vacuum_on_a_3x3_mesh_through_Gamma_eV": [-6.64, -1.28]}, "other_runs": "Those of the lone adatom, the clean slab and the other references are in this pair's record of two atoms, and each smaller cluster's in its own.", "notes_on_the_results": {"doubts": ["The program questioned the state or energy of the lone adatom in HSE06+D3(BJ) (dispersion_reference_change)."]}, "run_times": ["relaxations with a learned potential, and not DFT, 5 runs (145 atoms): 2 to 26 s each on one shared H100.", "search for a cluster's structures on the learned potential PET-MAD-S v1.6.0 (145 atoms): 1,262 s on 8 vCPUs (AMD EPYC).", "search for a cluster's structures on the learned potential PET-OMat-S v1.0.0 (145 atoms): 721 s on 8 vCPUs (AMD EPYC).", "r²SCAN+rVV10 points of a first look at a cluster, in the DFT code, 9 runs (145 atoms): 105 to 324 s each on 8 vCPUs (AMD EPYC, AMD EPYC 9755, Intel Xeon).", "r²SCAN+rVV10 points of a first look at a cluster (first steps chosen on PET-MAD-S v1.6.0, corrected to them), in the DFT code, 7 runs (145 atoms): 111 to 965 s each on 8 vCPUs (AMD EPYC, AMD EPYC 9755, Intel Xeon).", "r²SCAN+rVV10 points of a first look at a cluster (first steps chosen on PET-OMat-S v1.0.0, corrected to them), in the DFT code, 7 runs (145 atoms): 123 to 565 s each on 8 vCPUs (AMD EPYC, AMD EPYC 9755, Intel Xeon).", "r²SCAN+rVV10 points that relax a cluster (first steps chosen on PET-MAD-S v1.6.0, corrected to them), in the DFT code, 2 runs (145 atoms): 93 to 108 s each on 8 vCPUs (AMD EPYC 9755).", "r²SCAN+rVV10 points that relax a cluster (first steps chosen on PET-OMat-S v1.0.0, corrected to them), in the DFT code, 2 runs (145 atoms): 112 to 300 s each on 8 vCPUs (AMD EPYC 9755).", "r²SCAN+rVV10 points that relax a cluster, in the DFT code (145 atoms): 114 s on 8 vCPUs (AMD EPYC 9755).", "r²SCAN+rVV10 points that relax a cluster, with the search for lower states (first steps chosen on PET-MAD-S v1.6.0, corrected to them), in the DFT code (145 atoms): 554 s on 16 vCPUs (AMD EPYC 9755).", "r²SCAN+rVV10 points that relax a cluster, with the search for lower states (first steps chosen on PET-OMat-S v1.0.0, corrected to them), in the DFT code (145 atoms): 468 s on 16 vCPUs (AMD EPYC).", "r²SCAN+rVV10 points that relax a cluster, with the search for lower states, in the DFT code (145 atoms): 242 s on 16 vCPUs (AMD EPYC).", "PBEsol points that relax a cluster, with the search for lower states (first steps chosen on PET-MAD-S v1.6.0, corrected to them), in the DFT code (145 atoms): 247 s on 16 vCPUs (Intel Xeon).", "rev-vdW-DF2 points that relax a cluster, with the search for lower states (first steps chosen on PET-MAD-S v1.6.0, corrected to them), in the DFT code (145 atoms): 423 s on 16 vCPUs (Intel Xeon).", "r²SCAN+rVV10 single points of a cluster lifted off its slab, with the search for lower states, in the DFT code, 2 runs (5 atoms): 76 to 91 s each on 8 vCPUs (AMD EPYC, AMD EPYC 9755).", "PBEsol points that relax a cluster, with the search for lower states (first steps chosen on PET-OMat-S v1.0.0, corrected to them), in the DFT code (145 atoms): 425 s on 16 vCPUs (Intel Xeon).", "rev-vdW-DF2 points that relax a cluster, with the search for lower states (first steps chosen on PET-OMat-S v1.0.0, corrected to them), in the DFT code (145 atoms): 584 s on 16 vCPUs (Intel Xeon)."]}